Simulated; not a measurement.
{"formula": "SrAu2Te2", "space_group": "I4_1/amd", "property": "Bader charges", "method": {"name": "r²SCAN+rVV10, with Bader's analysis of the density", "program": "our DFT code", "known_error": "In our tests on over 100 crystals, our DFT code's and VASP's mean charges of an element differed by 0.01 e in the median, and by about 0.3 e at most, in perchlorates, where our DFT code's match a calculation with all the electrons."}, "notes": ["A Bader charge is not an oxidation state: in a salt it's usually smaller, and in an alloy it also counts how the atoms share the space.", "Our own script averages the atoms' charges, and gives any maximum of the density on a bond between two like atoms of a non-metal or metalloid to those atoms.", "The values leave out spin–orbit coupling.", "The remaining notes are on the crystal's structure and ground state.", "The gap in r²SCAN+rVV10 is typically 20 to 30% too narrow, by our tests.", "With spin–orbit coupling a gap in r²SCAN+rVV10 is usually too narrow, so it needn't be nearer the real one than the gap without."], "values": {"mean_charges_e": {"Sr": 1.51, "Au": -0.24, "Te": -0.52}, "mean_basin_volumes_Å3": {"Sr": 20.5, "Au": 30.3, "Te": 37.7}}, "structure": {"origin_choice": 2, "cell": {"a": 6.636, "c": 14.209}, "sites": [["Sr", "4a", 0, 0.75, 0.125], ["Au", "8d", 0, 0, 0.5], ["Te", "8e", 0, 0.25, 0.1102]], "relaxed_in": "r²SCAN+rVV10", "starting_structure": "a guess, made by putting other elements into a structure that a learned potential had relaxed, and scaling its cell"}, "ground_state": {"method": "r²SCAN+rVV10", "program": "our DFT code", "energy_above_hull_meV_per_atom": 125, "magnetic_order": "none"}, "run_times": {"this_property": ["Our DFT code, r²SCAN+rVV10 single point with Bader charges (10 atoms, 147 k-points): 19 s on 4 vCPUs (AMD EPYC)."]}}